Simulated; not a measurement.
{"formula": "Nb15MoO41", "space_group": "C2", "property": "a calculation that gave no result", "of": {"calculation": "small strains"}, "method": {"name": "small strains, for the crystal as relaxed in r²SCAN", "program": "The DFT code for the ground state"}, "notes": ["The remaining notes are on the crystal's structure and ground state.", "Without a U, r²SCAN can turn an insulating oxide or halide with moments into a metal.", "r²SCAN can give a metal moments that are too large, or that the real one lacks, and can choose the wrong order."], "caution": "The crystal's structure or ground state is in some doubt; see the notes after the results.", "structure": {"cell": {"a": 22.409, "b": 3.837, "c": 20.352, "beta": 114.57}, "sites": [["Nb", "2a", 0, 0, 0], ["Nb", "4c", 0.0029, 0.9735, 0.269], ["Nb", "4c", 0.0992, 0.4772, 0.686], ["Nb", "4c", 0.1341, 0.9367, 0.1941], ["Nb", "4c", 0.1309, 0.9723, 0.9248], ["Nb", "4c", 0.1391, 0.9635, 0.4635], ["Nb", "4c", 0.2295, 0.468, 0.61], ["Nb", "4c", 0.2351, 0.4717, 0.8807], ["Mo", "2b", 0, 0.2198, 0.5], ["O", "2a", 0, 0.4807, 0], ["O", "4c", 0.0131, 0.4728, 0.7175], ["O", "4c", 0.0196, 0.4713, 0.5787], ["O", "4c", 0.0676, 0.966, 0.0992], ["O", "4c", 0.0686, 0.9689, 0.2388], ["O", "4c", 0.0682, 0.972, 0.8244], ["O", "4c", 0.0701, 0.9709, 0.5119], ["O", "4c", 0.0697, 0.9757, 0.9619], ["O", "4c", 0.0702, 0.9695, 0.3754], ["O", "4c", 0.0744, 0.9736, 0.6856], ["O", "4c", 0.1384, 0.4605, 0.2018], ["O", "4c", 0.1505, 0.4683, 0.4927], ["O", "4c", 0.1507, 0.4721, 0.9172], ["O", "4c", 0.1554, 0.4719, 0.6412], ["O", "4c", 0.1584, 0.4724, 0.78], ["O", "4c", 0.2056, 0.9718, 0.0218], ["O", "4c", 0.2055, 0.9678, 0.159], ["O", "4c", 0.2077, 0.9704, 0.4349], ["O", "4c", 0.2084, 0.9659, 0.2994], ["O", "4c", 0.2107, 0.9688, 0.583], ["O", "4c", 0.2128, 0.9718, 0.8849]], "relaxed_in": "r²SCAN", "starting_structure": "a guess, made by putting other elements into another crystal's structure, and relaxing or resizing it with learned potentials"}, "ground_state": {"method": "r²SCAN", "program": "dft", "energy_above_hull_meV_per_atom": 23, "magnetic_order": "ferromagnetic", "kind_of_order_is_decided_in_this_method": false}, "notes_on_the_results": {"notes": ["A strained cell's calculation didn't finish.", "The remaining notes are on the crystal's structure and ground state.", "The magnetic order is undecided, since a rougher run with opposed spins, which are slight within the atomic spheres, ended near or below parallel spins and wasn't followed up.", "The ground state's Fermi level lies about 0.3 eV below a gap of about 2.1 eV, with 1 hole between them for every 57 atoms. A functional without exact exchange, or a high symmetry, can spread out a carrier that the real crystal traps."]}, "run_times": {"this_calculation": ["r²SCAN relaxation in a fixed cell for the elastic constants, out of memory (57 atoms, 12×12×12 k-mesh, spin-polarised): 82 s on 16 vCPUs (AMD EPYC)."]}}